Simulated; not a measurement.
{"material": "amorphous Al₅₅Si₄₅ oxynitride with 36% N", "family": "silicate, aluminate and oxynitride glasses", "design": {"Al": 55, "Mg": 0, "Sr": 0, "La": 0, "Y": 0, "Sc": 0, "Ta": 0, "Ti": 0, "nitrogen": 36}, "nominal_atomic_percent": {"Al": 22.34, "Si": 18.28, "O": 38.0, "N": 21.38}, "method": "One small cell of this glass, which a learned potential quenched from the melt. r²SCAN in the DFT code relaxed the atoms without spin, in a cell whose volume the potential had set, and HSE06 was run on the result. A gap lies between a cell's highest filled and lowest empty levels at Γ, so tail and defect states count. The formation energy is from the elements' crystals and O₂ and N₂ molecules, with no correction. The quench is many orders of magnitude faster than any real melt's, and the glass has no hydrogen or pores, so a deposited film may be denser or lighter. This composition may crystallise, unmix or lose nitrogen when it is really melted.", "check_against_measurements": "None of these values has been checked against measurements.", "atoms_in_the_cell": {"Al": 18, "N": 18, "O": 30, "Si": 15}, "shows_crystalline_order": false, "formation_energy_ev_per_atom": -2.264, "r2scan_gap_ev": 3.624, "hse06_gap_ev": 4.529, "relaxation": {"converged": true, "steps": 10, "energy_change_ev": -0.135, "largest_force_left_ev_per_angstrom": 0.022}, "structure_from_the_learned_potential": {"cubic_cell_side_angstrom": 9.881, "positions_angstrom": {"Al": [[0.547, 8.978, 4.167], [5.75, 7.997, 5.08], [0.294, 8.205, 8.717], [4.543, 1.417, 9.581], [3.311, 7.373, 0.028], [5.825, 6.553, 0.456], [5.392, 9.343, 2.008], [1.399, 1.36, 8.581], [6.524, 5.592, 3.49], [0.592, 3.996, 7.424], [9.449, 4.078, 4.604], [8.618, 5.564, 1.933], [3.506, 7.423, 3.692], [2.958, 9.359, 7.63], [9.258, 1.457, 6.266], [7.481, 0.358, 9.454], [3.443, 6.574, 6.898], [6.48, 0.482, 7.047]], "N": [[3.495, 3.623, 2.474], [8.422, 2.742, 5.257], [4.09, 5.607, 0.314], [8.068, 1.237, 7.814], [9.298, 7.267, 1.895], [7.273, 9.783, 1.606], [9.147, 3.849, 8.74], [0.705, 2.015, 0.294], [4.267, 5.005, 7.417], [3.652, 1.757, 4.098], [4.812, 8.988, 3.744], [0.334, 4.944, 1.24], [1.897, 4.199, 8.779], [6.324, 2.498, 3.109], [9.067, 7.372, 7.449], [4.784, 1.107, 1.472], [2.427, 6.475, 2.429], [1.493, 7.504, 0.063]], "O": [[3.692, 9.803, 6.141], [6.798, 7.234, 9.05], [6.729, 6.01, 6.746], [6.868, 5.692, 1.594], [5.797, 0.417, 8.717], [9.853, 5.069, 6.106], [4.425, 3.099, 9.36], [4.755, 5.916, 3.074], [1.724, 6.826, 6.789], [1.477, 1.718, 2.865], [7.314, 2.16, 0.23], [3.689, 7.846, 8.198], [2.336, 8.97, 4.018], [6.587, 8.572, 6.65], [0.156, 7.367, 4.734], [0.817, 2.232, 7.096], [8.27, 4.881, 3.529], [6.588, 3.587, 7.827], [1.314, 3.748, 4.351], [8.802, 2.145, 2.304], [6.111, 1.376, 5.627], [5.994, 4.091, 5.24], [3.118, 0.858, 8.732], [8.932, 9.131, 9.742], [6.872, 7.099, 4.198], [0.073, 9.712, 2.287], [4.808, 8.011, 0.952], [4.167, 7.097, 5.385], [1.185, 9.539, 7.953], [9.748, 0.194, 5.243]], "Si": [[0.319, 1.466, 1.834], [0.996, 6.58, 1.403], [7.841, 2.834, 8.551], [0.577, 3.798, 0.009], [6.802, 2.626, 4.836], [2.377, 2.844, 3.575], [3.625, 5.272, 2.034], [4.616, 2.251, 2.707], [7.37, 7.277, 7.532], [3.616, 4.394, 8.914], [8.779, 8.801, 1.501], [5.835, 4.65, 6.832], [0.206, 6.744, 6.206], [3.61, 0.108, 4.532], [7.283, 1.708, 1.91]]}}, "structure_relaxed_by_dft": {"cubic_cell_side_angstrom": 9.881, "positions_angstrom": {"Al": [[0.514, 8.94, 4.165], [5.739, 7.992, 5.062], [0.325, 8.199, 8.698], [4.618, 1.426, 9.563], [3.313, 7.368, 0.022], [5.824, 6.549, 0.442], [5.436, 9.308, 2.011], [1.413, 1.372, 8.626], [6.54, 5.602, 3.478], [0.6, 3.973, 7.447], [9.471, 4.121, 4.622], [8.634, 5.569, 1.931], [3.489, 7.412, 3.68], [2.973, 9.38, 7.652], [9.3, 1.443, 6.253], [7.514, 0.332, 9.432], [3.449, 6.587, 6.899], [6.51, 0.483, 7.025]], "N": [[3.462, 3.615, 2.444], [8.465, 2.759, 5.271], [4.088, 5.605, 0.316], [8.098, 1.209, 7.783], [9.321, 7.27, 1.915], [7.262, 9.698, 1.566], [9.151, 3.833, 8.75], [0.718, 2.018, 0.34], [4.276, 5.019, 7.432], [3.567, 1.722, 4.017], [4.789, 8.987, 3.733], [0.346, 4.938, 1.248], [1.905, 4.156, 8.798], [6.297, 2.55, 3.165], [9.068, 7.388, 7.448], [5.046, 1.191, 1.48], [2.433, 6.476, 2.421], [1.502, 7.463, 0.038]], "O": [[3.638, 9.821, 6.127], [6.788, 7.248, 9.034], [6.749, 6.002, 6.751], [6.886, 5.71, 1.585], [5.814, 0.378, 8.687], [9.86, 5.073, 6.155], [4.448, 3.103, 9.371], [4.766, 5.897, 3.064], [1.727, 6.841, 6.828], [1.263, 1.843, 2.97], [7.277, 2.119, 0.156], [3.704, 7.855, 8.194], [2.306, 8.947, 4.017], [6.586, 8.569, 6.62], [0.171, 7.327, 4.745], [0.845, 2.218, 7.103], [8.287, 4.909, 3.533], [6.603, 3.565, 7.807], [1.367, 3.881, 4.383], [8.63, 2.062, 2.236], [6.129, 1.404, 5.633], [6.004, 4.107, 5.263], [3.142, 0.848, 8.801], [8.967, 9.12, 9.734], [6.87, 7.119, 4.174], [0.063, 9.719, 2.288], [4.805, 8.018, 0.942], [4.161, 7.093, 5.375], [1.208, 9.555, 7.97], [9.718, 0.152, 5.239]], "Si": [[0.209, 1.488, 1.86], [0.997, 6.581, 1.397], [7.852, 2.806, 8.534], [0.576, 3.779, 0.027], [6.839, 2.658, 4.856], [2.324, 2.887, 3.565], [3.624, 5.278, 2.036], [4.614, 2.299, 2.748], [7.374, 7.277, 7.522], [3.624, 4.388, 8.922], [8.798, 8.793, 1.495], [5.848, 4.649, 6.85], [0.222, 6.735, 6.229], [3.569, 0.09, 4.517], [7.068, 1.661, 1.849]]}}, "run_times": ["a learned potential's quench at 7 K/ps in LAMMPS, 4 melts to a run, 4 runs (399 to 401 atoms): 4,814 to 4,957 s each on 4 vCPUs (AMD EPYC).", "a learned potential's quench of 6 small cells in LAMMPS (79 atoms): 323 s on 4 vCPUs (AMD EPYC).", "r²SCAN relaxation, 6 runs (79 to 81 atoms): 31 to 67 s each on 16 vCPUs (AMD EPYC).", "r²SCAN single point, 6 runs (79 to 81 atoms): 5 to 9 s each on 16 vCPUs (AMD EPYC, Intel Xeon).", "HSE06 single point, 6 runs (79 to 81 atoms): 12 to 20 s each on 16 vCPUs (AMD EPYC)."]}